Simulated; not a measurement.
{"material": "F-43m InP(110) on F-43m AlSb(110)", "family": "junctions of semiconductors and insulators", "design": {"substrate": "AlSb", "film": "InP", "fit": 1}, "method": "One abrupt interface between two stoichiometric slabs in vacuum, at 0 K, with the film strained to the substrate. Indices are on the axes of each space group's standard setting. Each crystal was relaxed beforehand in r²SCAN+rVV10 in VASP. The learned potential PET-MAD ranked its faces and endings, and with D3 chose the arrangement, and but for magnetic metals and some other magnets set the film's thinning and inner displacements and each slab's far face, which DFT holds as they are. r²SCAN+rVV10 in our DFT code (PAW, 480 eV, dipole correction) relaxed up to 6 Å on each side of the interface, and the same atoms of each slab alone, for up to three pairs of endings. The values are those of the pair with the highest work of separation less the cost of its two cuts, which is the potential's less what the bare slabs gain in DFT. Band edges are those of the unstrained bulk crystals in HSE06, plus any spin–orbit shift from r²SCAN in VASP, lined up by the atoms' potentials in each slab's middle, and followed to the interface along any field there.", "check_against_measurements": {"summary": "The valence offsets were compared with published measurements on 103 pairs, whatever face was measured, and the conduction offsets on 40, many of them derived from measured gaps. They were 0.91 and 0.93 eV off (root mean square). Half of the valence offsets were within 0.38 eV, but 19 missed by over 1 eV, and the worst by 3.9 eV. Sorted afterwards, those with a face that is said to be made neutral by a partly filled plane, or with a warning of a field, did no better than predicting no change, and those with a gap of over 6 eV were about 1.2 eV off. The work and the dipole are unchecked. About a fifth of the library was added after this comparison: most of its magnets, ordered alloys and semimetals, every crystal of over 24 atoms, and those with Pr, Nd or a noble gas.", "properties": {"valence offset": {"bar": "missed, with a mean error in a change of 0.92 eV, against a bar of 0.35 and 1.76 for predicting no change", "least_change_taken_as_resolved": "0.95 eV"}, "conduction offset": {"bar": "missed, with a mean error in a change of 0.70 eV, against a bar of 0.35 and 1.42 for predicting no change", "least_change_taken_as_resolved": "0.95 eV"}}}, "known_limit": "Our DFT code often warns that a k-mesh, which is shifted off Γ, lacks the crystal's symmetry. For 107 bulk crystals with that warning, the HSE06 gaps were within 0.1 eV of VASP's. Its effect on the slabs is untested.", "warnings": ["Nothing tests how far the two crystals would react in time, or whether this interface could be grown. Other faces, endings or oxygen contents can give very different values."], "substrate": {"formula": "AlSb", "space_group": "F-43m", "lattice_lengths_A": [6.165, 6.165, 6.165], "face": "(110)", "cells_in_the_ending": 1, "outer_planes_before_relaxing": "AlSb, AlSb at 2.2 Å", "on_the_relaxed_bare_face": "each element's outermost atom lies at a depth of 0.0 Å for Sb and 0.8 Å for Al", "hse06_gap_eV": 1.55, "r2scan_rvv10_gap_without_spin_orbit_coupling_eV": 1.45, "spin_orbit_coupling_included": true, "bare_ionisation_energy_eV": 5.07, "bare_electron_affinity_eV": 3.52}, "film": {"formula": "InP", "space_group": "F-43m", "lattice_lengths_A": [5.886, 5.886, 5.886], "face": "(110)", "cells_in_the_ending": 1, "outer_planes_before_relaxing": "InP, InP at 2.1 Å", "on_the_relaxed_bare_face": "each element's outermost atom lies at a depth of 0.0 Å for P and 0.6 Å for In", "note": "The lattice lengths are the unstrained crystal's, and the bare levels the strained film's.", "hse06_gap_eV": 1.38, "r2scan_rvv10_gap_without_spin_orbit_coupling_eV": 1.06, "spin_orbit_coupling_included": true, "bare_ionisation_energy_eV": 5.73, "bare_electron_affinity_eV": 4.35}, "fit": "1 cell of InP(110) on 1 of AlSb(110), with [1-10] along [1-10], in 26.9 Å² and 44 atoms; the film is strained by +4.7% and +4.7% in the plane and −2.8% along its normal", "values": {"valence_offset_eV": -0.69, "conduction_offset_eV": -0.86, "work_of_separation_J_per_m2": 1.65, "shortest_distance_across_A": 2.37, "interface_dipole_eV": -0.02, "alignment": "staggered (type II), with the lower conduction edge in InP and the higher valence edge in AlSb"}, "standard_errors": {}, "definitions": {"valence_offset_eV": "The film's valence edge less the substrate's.", "conduction_offset_eV": "The film's conduction edge less the substrate's.", "work_of_separation_J_per_m2": "The energy to part the interface into two relaxed slabs, with the film still strained.", "shortest_distance_across_A": "The shortest distance between an atom of the substrate and one of the film.", "interface_dipole_eV": "How far joining raises the film's levels against the substrate's, from where a common vacuum level puts them."}, "search": ["the learned potential PET-MAD, with D3's dispersion, relaxed 32 placings, and has a work of separation of 1.65 J/m² for this one", "AlSb ends, before relaxing and in one cell of its face, in AlSb, AlSb at 2.2 Å", "InP ends, before relaxing and in one cell of its face, in InP, InP at 2.1 Å"], "other_endings": [], "bonding": "shortest distance across 2.37 Å (P–Al, the film's atom first); contacts within 1.17 times their covalent radii and 0.7 Å of both atoms' shortest: P–Al 3.7 per nm² at 2.37 Å, In–Sb 3.7 per nm² at 2.83 Å", "structure": {"cell_A": [[4.359, 0.0, 0.0], [0.0, 6.165, 0.0], [0.0, 0.0, 57.6]], "symbols": "Al Sb Al Sb Al Sb Al Sb Al Sb Al Sb Al Sb Al Sb Al Sb Al Sb Al Sb In P In P In P In P In P In P In P In P In P In P In P", "substrate_atoms": 22, "positions_from_the_learned_potential_A": [[4.35, 0.49, 7.4], [2.18, 1.73, 6.59], [2.18, 3.06, 8.92], [0.0, 4.61, 9.06], [4.36, 0.02, 11.21], [2.18, 1.57, 11.17], [2.18, 3.08, 13.37], [0.0, 4.62, 13.37], [0.0, 0.0, 15.55], [2.18, 1.54, 15.55], [2.18, 3.08, 17.73], [0.0, 4.62, 17.73], [0.0, 0.0, 19.91], [2.18, 1.54, 19.91], [2.18, 3.08, 22.09], [0.0, 4.62, 22.09], [0.0, 6.15, 24.29], [2.18, 1.53, 24.24], [2.18, 3.08, 26.41], [0.01, 4.62, 26.48], [0.01, 6.15, 28.68], [2.19, 1.53, 28.55], [2.19, 3.8, 50.39], [0.01, 4.99, 51.01], [0.01, 0.32, 48.91], [2.19, 1.78, 48.85], [2.18, 3.4, 46.79], [0.0, 4.89, 46.84], [4.36, 0.29, 44.8], [2.18, 1.78, 44.8], [2.18, 3.38, 42.78], [4.36, 4.86, 42.78], [4.36, 0.29, 40.76], [2.18, 1.78, 40.76], [2.18, 3.38, 38.74], [4.36, 4.86, 38.74], [4.36, 0.29, 36.71], [2.18, 1.78, 36.71], [2.18, 3.39, 34.71], [0.0, 4.86, 34.68], [0.0, 0.31, 32.67], [2.18, 1.78, 32.7], [2.19, 3.38, 30.69], [0.01, 4.84, 30.66]], "relaxed_positions_A": [[4.35, 0.49, 7.4], [2.18, 1.73, 6.59], [2.18, 3.06, 8.92], [0.0, 4.61, 9.06], [4.36, 0.02, 11.21], [2.18, 1.57, 11.17], [2.18, 3.08, 13.37], [0.0, 4.62, 13.37], [0.0, 0.0, 15.55], [2.18, 1.54, 15.55], [2.18, 3.08, 17.73], [0.0, 4.62, 17.73], [0.0, 0.0, 19.91], [2.18, 1.54, 19.91], [2.18, 3.08, 22.09], [0.0, 4.62, 22.09], [0.0, 6.15, 24.29], [2.18, 1.53, 24.24], [2.18, 3.08, 26.41], [0.01, 4.62, 26.48], [0.01, 6.15, 28.68], [2.19, 1.53, 28.55], [2.19, 3.8, 50.39], [0.01, 4.99, 51.01], [0.01, 0.32, 48.91], [2.19, 1.78, 48.85], [2.18, 3.4, 46.79], [0.0, 4.89, 46.84], [4.36, 0.29, 44.8], [2.18, 1.78, 44.8], [2.18, 3.38, 42.78], [4.36, 4.86, 42.78], [4.36, 0.29, 40.76], [2.18, 1.78, 40.76], [2.18, 3.38, 38.74], [4.36, 4.86, 38.74], [4.36, 0.29, 36.71], [2.18, 1.78, 36.71], [2.18, 3.39, 34.71], [0.0, 4.86, 34.68], [0.0, 0.31, 32.67], [2.18, 1.78, 32.7], [2.19, 3.38, 30.69], [0.01, 4.84, 30.66]], "largest_force_eV_per_A": 0.076}, "run_times": ["structure search with the learned potential PET-MAD and D3 (44 atoms): 101 s on 16 vCPUs (AMD EPYC).", "r²SCAN+rVV10 potentials and edges of a bulk crystal in our DFT code, 2 runs (2 atoms): 8 to 13 s each on 16 vCPUs (AMD EPYC, Intel Xeon).", "HSE06 band edges of a bulk crystal in our DFT code, 2 runs (2 atoms): 15 to 19 s each on 16 vCPUs (AMD EPYC, Intel Xeon).", "r²SCAN+rVV10 relaxation of a slab in our DFT code, 3 runs (22 to 44 atoms): 25 to 48 s each on 16 vCPUs (AMD EPYC).", "r²SCAN+rVV10 single point of a slab in our DFT code, 3 runs (22 to 44 atoms): 18 to 48 s each on 16 vCPUs (AMD EPYC)."]}